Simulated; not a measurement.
{"material": "Cm ScAl₃N₄(010) [wurtzite (11-20)] on Pnma LaInO₃(110)", "family": "junctions of semiconductors and insulators", "design": {"substrate": "LaInO3", "film": "ScAl3N4", "fit": 1}, "method": "One abrupt interface between two stoichiometric slabs in vacuum, at 0 K, with the film strained to the substrate. Indices are on the axes of each space group's standard setting. Each crystal was relaxed beforehand in r²SCAN+rVV10 in VASP. The learned potential PET-MAD ranked its faces and endings, and with D3 chose the arrangement, and but for magnetic metals and some other magnets set the film's thinning and inner displacements and each slab's far face, which DFT holds as they are. r²SCAN+rVV10 in our DFT code (PAW, 480 eV, dipole correction) relaxed up to 6 Å on each side of the interface, and the same atoms of each slab alone, for up to three pairs of endings. The values are those of the pair with the highest work of separation less the cost of its two cuts, which is the potential's less what the bare slabs gain in DFT. Band edges are those of the unstrained bulk crystals in HSE06, plus any spin–orbit shift from r²SCAN in VASP, lined up by the atoms' potentials in each slab's middle, and followed to the interface along any field there.", "check_against_measurements": {"summary": "The valence offsets were compared with published measurements on 103 pairs, whatever face was measured, and the conduction offsets on 40, many of them derived from measured gaps. They were 0.91 and 0.93 eV off (root mean square). Half of the valence offsets were within 0.38 eV, but 19 missed by over 1 eV, and the worst by 3.9 eV. Sorted afterwards, those with a face that is said to be made neutral by a partly filled plane, or with a warning of a field, did no better than predicting no change, and those with a gap of over 6 eV were about 1.2 eV off. The work and the dipole are unchecked. About a fifth of the library was added after this comparison: most of its magnets, ordered alloys and semimetals, every crystal of over 24 atoms, and those with Pr, Nd or a noble gas.", "properties": {"valence offset": {"bar": "missed, with a mean error in a change of 0.92 eV, against a bar of 0.35 and 1.76 for predicting no change", "least_change_taken_as_resolved": "0.95 eV"}, "conduction offset": {"bar": "missed, with a mean error in a change of 0.70 eV, against a bar of 0.35 and 1.42 for predicting no change", "least_change_taken_as_resolved": "0.95 eV"}}}, "known_limit": "Our DFT code often warns that a k-mesh, which is shifted off Γ, lacks the crystal's symmetry. For 107 bulk crystals with that warning, the HSE06 gaps were within 0.1 eV of VASP's. Its effect on the slabs is untested.", "warnings": ["ScAl₃N₄ is a small ordered cell, which stands for a crystal whose mixed atoms are usually disordered. Its gap and band edges may differ from a random one's by a few tenths of an eV.", "Nothing tests how far the two crystals would react in time, or whether this interface could be grown. Other faces, endings or oxygen contents can give very different values."], "caution": "Some of these results are doubtful; see the notes after them.", "substrate": {"formula": "LaInO3", "space_group": "Pnma", "lattice_lengths_A": [5.941, 8.227, 5.723], "face": "(110)", "cells_in_the_ending": 1, "outer_planes_before_relaxing": "O₂, LaO at 0.6 Å, In₂ at 1.4 Å, LaO at 2.2 Å (the cut goes through a plane of LaO₃, and leaves it partly filled, with O₂)", "on_the_relaxed_bare_face": "each element's outermost atom lies at a depth of 0.0 Å for O, 0.4 Å for La and 1.3 Å for In", "hse06_gap_eV": 4.35, "r2scan_rvv10_gap_without_spin_orbit_coupling_eV": 3.51, "spin_orbit_coupling_included": true, "bare_ionisation_energy_eV": 6.92, "bare_electron_affinity_eV": 2.57}, "film": {"formula": "ScAl3N4", "space_group": "Cm", "lattice_lengths_A": [11.554, 3.202, 5.592], "face": "(010)", "cells_in_the_ending": 1, "outer_planes_before_relaxing": "ScAl₃N₄, ScAl₃N₄ at 1.6 Å", "on_the_relaxed_bare_face": "each element's outermost atom lies at a depth of 0.0 Å for Sc, 0.1 Å for N and 0.5 Å for Al", "note": "The lattice lengths are the unstrained crystal's, and the bare levels the strained film's.", "hse06_gap_eV": 5.04, "r2scan_rvv10_gap_without_spin_orbit_coupling_eV": 4.23, "spin_orbit_coupling_included": false, "bare_ionisation_energy_eV": 6.06, "bare_electron_affinity_eV": 1.03}, "fit": "1 cell of ScAl₃N₄(010) on 1 of LaInO₃(110), with [001] along [001], in 58.1 Å² and 176 atoms; the film is strained by +2.4% and +0.4% in the plane and −0.8% along its normal", "values": {"valence_offset_eV": 1.06, "conduction_offset_eV": 1.75, "work_of_separation_J_per_m2": 2.34, "shortest_distance_across_A": 1.78, "interface_dipole_eV": 0.2, "alignment": "staggered (type II), with the lower conduction edge in LaInO₃ and the higher valence edge in ScAl₃N₄"}, "standard_errors": {"work_of_separation_J_per_m2": 0.03, "valence_offset_eV": 0.36, "conduction_offset_eV": 0.36, "interface_dipole_eV": 0.14}, "definitions": {"valence_offset_eV": "The film's valence edge less the substrate's.", "conduction_offset_eV": "The film's conduction edge less the substrate's.", "work_of_separation_J_per_m2": "The energy to part the interface into two relaxed slabs, with the film still strained.", "shortest_distance_across_A": "The shortest distance between an atom of the substrate and one of the film.", "interface_dipole_eV": "How far joining raises the film's levels against the substrate's, from where a common vacuum level puts them.", "standard_errors": "Rough allowances for tied endings, a field in a slab, charge in r²SCAN's bands or a semimetal's gap on the k-mesh. They aren't statistical, and leave out the method's own error."}, "search": ["the learned potential PET-MAD, with D3's dispersion, relaxed 64 placings of 2 pairs of endings, and has a work of separation of 2.46 J/m² for this one", "LaInO₃ ends, before relaxing and in one cell of its face, in O₂, LaO at 0.6 Å, In₂ at 1.4 Å, LaO at 2.2 Å (the cut goes through a plane of LaO₃, and leaves it partly filled, with O₂)", "ScAl₃N₄ ends, before relaxing and in one cell of its face, in ScAl₃N₄, ScAl₃N₄ at 1.6 Å", "ScAl₃N₄'s indices are on its ordered cell's axes, and its (010) is the (11-20) face of its parent wurtzite"], "other_endings": ["in the same DFT with LaInO₃ ending in La, O₂ at 0.4 Å, O at 0.8 Å, In₂ at 1.5 Å (the cut goes through a plane of LaO₄, and leaves it partly filled, with O₂), which ranks 0.04 J/m² behind: valence offset +0.34 eV, conduction offset +1.03 eV, dipole +0.49 eV and work of separation 2.27 J/m², with a bare ionisation energy of 5.92 eV for LaInO₃ and Al–O nearest across (its joined cell's furthest atom, of O, moved 1.56 Å; less sure, for a rearranged joined cell)", "another pair of endings ties with the first, in this ranking or in the potential's alone, so its values could have come first"], "bonding": "shortest distance across 1.78 Å (Al–O, the film's atom first); contacts within 1.17 times their covalent radii and 0.7 Å of both atoms' shortest: Al–O 5.2 per nm² at 1.78–1.86 Å, Sc–O 1.7 per nm² at 2.00 Å, N–In 3.4 per nm² at 2.15–2.20 Å, N–La 1.7 per nm² at 2.44 Å", "structure": {"cell_A": [[5.723, 0.0, 0.0], [0.0, 10.147, 0.0], [0.0, 0.0, 51.2]], "symbols": "O O La O In In O La O O O O La O In In O La O O O O La O In In O La O O O O La O In In O La O O O O La O In In O La O O O O La O In In O La O O O O La O In In O La O O O O La O In In O La O O Sc Al Al Al N N N N Sc Al Al Al N N N N Sc Al Al Al N N N N Sc Al Al Al N N N N Sc Al Al Al N N N N Sc Al Al Al N N N N Sc Al Al Al N N N N Sc Al Al Al N N N N Sc Al Al Al N N N N Sc Al Al Al N N N N Sc Al Al Al N N N N Sc Al Al Al N N N N", "substrate_atoms": 80, "positions_from_the_learned_potential_A": [[0.67, 5.76, 6.57], [3.66, 7.59, 7.06], [2.81, 5.47, 6.99], [4.09, 3.31, 7.17], [2.74, 2.13, 8.05], [5.56, 7.08, 7.84], [1.36, 0.71, 8.37], [2.85, 8.9, 8.83], [1.98, 3.94, 8.87], [4.51, 5.69, 9.13], [1.66, 6.86, 9.14], [5.19, 8.66, 9.25], [5.44, 3.56, 9.18], [4.03, 1.36, 9.56], [0.09, 0.33, 10.18], [2.76, 5.37, 10.31], [1.78, 9.39, 10.95], [0.08, 7.26, 11.2], [0.68, 2.16, 11.15], [3.95, 3.88, 11.4], [1.1, 5.12, 11.59], [3.49, 6.89, 11.67], [2.97, 1.73, 11.73], [4.63, 9.8, 11.96], [2.86, 8.69, 12.65], [0.0, 3.62, 12.65], [1.12, 7.6, 13.32], [2.77, 5.47, 13.6], [2.21, 0.37, 13.64], [4.6, 2.17, 13.81], [1.74, 3.33, 13.9], [5.07, 5.13, 14.07], [5.63, 0.03, 14.11], [3.98, 8.05, 14.39], [0.0, 6.96, 15.06], [2.86, 1.88, 15.06], [1.74, 5.86, 15.73], [0.09, 3.74, 16.01], [0.65, 8.78, 16.04], [3.98, 0.43, 16.22], [1.12, 1.59, 16.31], [3.52, 3.39, 16.48], [2.95, 8.44, 16.52], [4.6, 6.31, 16.8], [2.86, 5.22, 17.47], [0.0, 0.14, 17.47], [1.12, 4.12, 18.13], [2.77, 2.0, 18.41], [2.21, 7.04, 18.45], [4.6, 8.84, 18.63], [1.74, 10.0, 18.71], [5.07, 1.65, 18.89], [5.63, 6.7, 18.93], [3.98, 4.57, 19.21], [0.0, 3.48, 19.88], [2.86, 8.55, 19.88], [1.86, 2.55, 20.5], [0.09, 0.29, 20.89], [0.64, 5.32, 20.8], [3.97, 7.09, 21.02], [1.11, 8.27, 21.13], [3.5, 10.07, 21.27], [2.88, 5.0, 21.37], [4.89, 2.52, 21.73], [2.96, 1.8, 22.12], [5.66, 6.78, 22.26], [1.33, 0.78, 22.97], [2.56, 8.7, 23.16], [2.51, 3.5, 23.27], [4.91, 5.1, 23.4], [1.83, 6.47, 23.31], [4.92, 8.55, 23.47], [0.32, 2.83, 24.02], [4.55, 1.45, 25.33], [5.02, 9.58, 25.3], [3.33, 4.81, 24.77], [1.3, 8.92, 25.24], [0.53, 6.58, 25.35], [1.24, 4.39, 25.58], [3.94, 6.71, 25.51], [4.71, 4.49, 44.63], [0.76, 2.2, 44.06], [5.0, 9.77, 44.17], [0.67, 7.18, 44.14], [0.9, 3.96, 44.33], [4.84, 1.43, 44.27], [0.81, 8.92, 44.54], [4.77, 6.43, 44.26], [1.94, 9.57, 42.99], [3.82, 7.11, 42.84], [1.89, 4.6, 42.88], [3.77, 2.04, 42.84], [3.94, 9.03, 42.84], [1.92, 6.57, 42.84], [3.65, 3.92, 42.97], [1.92, 1.52, 42.8], [4.76, 4.54, 41.33], [0.98, 2.11, 41.21], [4.82, 9.67, 41.25], [0.92, 7.12, 41.22], [1.06, 4.02, 41.25], [4.8, 1.51, 41.25], [0.85, 9.0, 41.32], [4.77, 6.62, 41.23], [1.92, 9.63, 39.68], [3.85, 7.19, 39.68], [1.95, 4.6, 39.68], [3.81, 2.05, 39.68], [3.94, 9.1, 39.68], [1.96, 6.58, 39.68], [3.69, 3.92, 39.68], [1.92, 1.57, 39.68], [4.78, 4.55, 38.09], [0.99, 2.11, 38.09], [4.81, 9.67, 38.09], [0.95, 7.12, 38.09], [1.08, 4.03, 38.09], [4.82, 1.51, 38.09], [0.83, 9.0, 38.09], [4.79, 6.64, 38.09], [1.92, 9.63, 36.5], [3.85, 7.19, 36.5], [1.95, 4.6, 36.5], [3.81, 2.05, 36.5], [3.94, 9.1, 36.5], [1.96, 6.58, 36.5], [3.69, 3.92, 36.5], [1.92, 1.57, 36.5], [4.78, 4.55, 34.91], [0.99, 2.11, 34.91], [4.81, 9.67, 34.91], [0.95, 7.12, 34.91], [1.08, 4.03, 34.91], [4.82, 1.51, 34.91], [0.83, 9.0, 34.91], [4.79, 6.64, 34.91], [1.92, 9.63, 33.33], [3.85, 7.19, 33.32], [1.95, 4.6, 33.33], [3.81, 2.05, 33.32], [3.94, 9.1, 33.32], [1.96, 6.58, 33.33], [3.69, 3.92, 33.33], [1.92, 1.57, 33.32], [4.78, 4.52, 31.7], [1.0, 2.11, 31.74], [4.81, 9.69, 31.74], [0.93, 7.12, 31.79], [1.07, 4.02, 31.76], [4.81, 1.52, 31.72], [0.83, 9.0, 31.74], [4.78, 6.62, 31.76], [1.93, 9.61, 30.15], [3.84, 7.16, 30.2], [1.94, 4.6, 30.19], [3.79, 2.04, 30.11], [3.95, 9.09, 30.15], [1.94, 6.59, 30.25], [3.69, 3.93, 30.06], [1.93, 1.53, 30.18], [4.79, 4.5, 28.43], [1.0, 2.05, 28.57], [4.83, 9.7, 28.59], [0.9, 7.12, 28.7], [1.04, 3.94, 28.67], [4.81, 1.51, 28.51], [0.85, 9.01, 28.51], [4.77, 6.6, 28.6], [1.99, 9.73, 26.94], [3.61, 7.16, 27.19], [1.99, 4.5, 27.21], [3.76, 2.04, 26.89], [3.94, 9.03, 27.05], [1.92, 6.42, 27.34], [3.75, 3.93, 26.71], [1.97, 1.57, 27.06]], "relaxed_positions_A": [[0.67, 5.76, 6.57], [3.66, 7.59, 7.06], [2.81, 5.47, 6.99], [4.09, 3.31, 7.17], [2.74, 2.13, 8.05], [5.56, 7.08, 7.84], [1.36, 0.71, 8.37], [2.85, 8.9, 8.83], [1.98, 3.94, 8.87], [4.51, 5.69, 9.13], [1.66, 6.86, 9.14], [5.19, 8.66, 9.25], [5.44, 3.56, 9.18], [4.03, 1.36, 9.56], [0.09, 0.33, 10.18], [2.76, 5.37, 10.31], [1.78, 9.39, 10.95], [0.08, 7.26, 11.2], [0.68, 2.16, 11.15], [3.95, 3.88, 11.4], [1.1, 5.12, 11.59], [3.49, 6.89, 11.67], [2.97, 1.73, 11.73], [4.63, 9.8, 11.96], [2.86, 8.69, 12.65], [0.0, 3.62, 12.65], [1.12, 7.6, 13.32], [2.77, 5.47, 13.6], [2.21, 0.37, 13.64], [4.6, 2.17, 13.81], [1.74, 3.33, 13.9], [5.07, 5.13, 14.07], [5.63, 0.03, 14.11], [3.98, 8.05, 14.39], [0.0, 6.96, 15.06], [2.86, 1.88, 15.06], [1.74, 5.86, 15.73], [0.09, 3.74, 16.01], [0.65, 8.78, 16.04], [3.98, 0.43, 16.22], [1.12, 1.59, 16.31], [3.52, 3.39, 16.48], [2.95, 8.44, 16.52], [4.6, 6.31, 16.8], [2.86, 5.22, 17.47], [0.0, 0.14, 17.47], [1.12, 4.12, 18.13], [2.77, 2.0, 18.41], [2.21, 7.04, 18.45], [4.6, 8.84, 18.63], [1.74, 10.0, 18.71], [5.07, 1.65, 18.89], [5.63, 6.7, 18.93], [3.98, 4.57, 19.21], [0.0, 3.48, 19.88], [2.86, 8.55, 19.88], [1.84, 2.54, 20.51], [0.09, 0.27, 20.88], [0.63, 5.32, 20.81], [3.96, 7.09, 21.03], [1.11, 8.25, 21.13], [3.5, 10.07, 21.28], [2.89, 4.99, 21.36], [4.86, 2.54, 21.72], [2.94, 1.78, 22.13], [5.66, 6.78, 22.26], [1.3, 0.77, 22.96], [2.57, 8.67, 23.17], [2.5, 3.51, 23.27], [4.88, 5.11, 23.41], [1.81, 6.45, 23.34], [4.91, 8.55, 23.48], [0.27, 2.89, 23.95], [4.56, 1.49, 25.34], [5.03, 9.63, 25.29], [3.28, 4.83, 24.77], [1.3, 8.93, 25.25], [0.5, 6.6, 25.37], [1.21, 4.4, 25.6], [3.92, 6.72, 25.52], [4.72, 4.5, 44.67], [0.77, 2.21, 44.1], [5.01, 9.78, 44.21], [0.69, 7.19, 44.18], [0.92, 3.97, 44.37], [4.86, 1.44, 44.31], [0.82, 8.94, 44.58], [4.79, 6.44, 44.3], [1.95, 9.58, 43.02], [3.83, 7.12, 42.88], [1.9, 4.61, 42.92], [3.78, 2.05, 42.88], [3.95, 9.05, 42.88], [1.93, 6.58, 42.88], [3.66, 3.93, 43.01], [1.93, 1.53, 42.84], [4.77, 4.55, 41.37], [0.99, 2.12, 41.25], [4.83, 9.68, 41.29], [0.94, 7.13, 41.26], [1.07, 4.03, 41.29], [4.82, 1.52, 41.29], [0.86, 9.02, 41.36], [4.78, 6.63, 41.27], [1.94, 9.64, 39.72], [3.87, 7.2, 39.72], [1.97, 4.61, 39.72], [3.82, 2.06, 39.72], [3.95, 9.12, 39.72], [1.97, 6.6, 39.72], [3.71, 3.94, 39.72], [1.94, 1.58, 39.72], [4.8, 4.56, 38.13], [1.01, 2.12, 38.13], [4.83, 9.68, 38.13], [0.96, 7.13, 38.13], [1.09, 4.04, 38.13], [4.83, 1.52, 38.13], [0.84, 9.01, 38.13], [4.8, 6.65, 38.13], [1.94, 9.64, 36.54], [3.87, 7.2, 36.54], [1.97, 4.61, 36.54], [3.82, 2.06, 36.54], [3.95, 9.12, 36.54], [1.97, 6.6, 36.54], [3.71, 3.94, 36.54], [1.94, 1.58, 36.54], [4.8, 4.56, 34.95], [1.01, 2.12, 34.95], [4.83, 9.68, 34.95], [0.96, 7.13, 34.95], [1.09, 4.04, 34.95], [4.83, 1.52, 34.95], [0.84, 9.01, 34.95], [4.8, 6.65, 34.95], [1.94, 9.64, 33.37], [3.87, 7.2, 33.36], [1.97, 4.61, 33.36], [3.82, 2.06, 33.36], [3.95, 9.12, 33.36], [1.97, 6.6, 33.36], [3.71, 3.94, 33.37], [1.94, 1.58, 33.36], [4.78, 4.53, 31.73], [1.01, 2.12, 31.78], [4.82, 9.71, 31.77], [0.94, 7.13, 31.82], [1.08, 4.03, 31.8], [4.82, 1.54, 31.76], [0.84, 9.02, 31.77], [4.79, 6.62, 31.79], [1.94, 9.62, 30.17], [3.85, 7.17, 30.22], [1.95, 4.62, 30.23], [3.8, 2.05, 30.14], [3.96, 9.1, 30.18], [1.95, 6.6, 30.28], [3.7, 3.95, 30.09], [1.94, 1.54, 30.23], [4.79, 4.49, 28.45], [1.02, 2.06, 28.61], [4.85, 9.72, 28.61], [0.9, 7.13, 28.73], [1.05, 3.96, 28.7], [4.83, 1.53, 28.54], [0.86, 9.01, 28.54], [4.77, 6.59, 28.62], [2.01, 9.71, 26.96], [3.61, 7.16, 27.21], [1.98, 4.53, 27.23], [3.77, 2.06, 26.92], [3.98, 9.03, 27.06], [1.91, 6.44, 27.36], [3.73, 3.95, 26.74], [2.02, 1.53, 27.15]], "largest_force_eV_per_A": 0.07}, "notes_on_the_results": {"warnings": ["LaInO₃'s bare levels, and so the dipole, are those of its partly filled plane, and may be far from a real surface's. So may the line-up, where the crystals hardly bond.", "The joined cell has rearranged, moving an atom of O in LaInO₃ by 1.5 Å, and another search could end elsewhere.", "The crystals have begun to react or mix, and the values include that. These atoms have lost at least half of their shortest bonds to their own crystal, and are bonded to the other: 1 O of LaInO₃ (from In to Al)."]}, "run_times": ["structure search with the learned potential PET-MAD and D3 (176 atoms): 430 s on 16 vCPUs (Intel Xeon).", "r²SCAN+rVV10 potentials and edges of a bulk crystal in our DFT code, 2 runs (8 to 20 atoms): 4 to 13 s each on 16 vCPUs (AMD EPYC).", "HSE06 band edges of a bulk crystal in our DFT code (20 atoms): 16 s on 60 vCPUs (AMD EPYC).", "HSE06 band edges of a bulk crystal in our DFT code (8 atoms): 8 s on 16 vCPUs (AMD EPYC).", "r²SCAN+rVV10 relaxation of a slab in our DFT code, 5 runs (80 to 176 atoms): 78 to 975 s each on 16 vCPUs (AMD EPYC, Intel Xeon).", "r²SCAN+rVV10 single point of a slab in our DFT code, 5 runs (80 to 176 atoms): 32 to 240 s each on 16 vCPUs (AMD EPYC, Intel Xeon)."]}